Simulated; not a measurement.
{"material": "P2₁3 RhSi(100) on I222 Ag₂BaSnSe₄(001)", "family": "metals on semiconductors and insulators", "design": {"substrate": "Ag2BaSnSe4", "film": "RhSi", "fit": 1}, "method": "One abrupt interface between two stoichiometric slabs in vacuum, at 0 K, with the film strained to the substrate. Indices are on the axes of each space group's standard setting. Each crystal was relaxed beforehand in r²SCAN+rVV10 in VASP. The learned potential PET-MAD ranked its faces and endings, and with D3 chose the arrangement, and but for magnetic metals and some other magnets set the film's thinning and inner displacements and each slab's far face, which DFT holds as they are. r²SCAN+rVV10 in our DFT code (PAW, 480 eV, dipole correction) relaxed up to 6 Å on each side of the interface, and the same atoms of each slab alone, for up to three pairs of endings. The values are those of the pair with the highest work of separation less the cost of its two cuts, which is the potential's less what the bare slabs gain in DFT. Band edges are those of the unstrained bulk crystals in HSE06, plus any spin–orbit shift from r²SCAN in VASP, lined up by the atoms' potentials in each slab's middle, and followed to the interface along any field there.", "check_against_measurements": {"summary": "The barriers were compared with published measurements on 249 pairs, whatever face was measured and with a pair's two barriers related by its measured gap, and were 0.45 eV off for electrons and 0.53 for holes (root mean square), with the largest misses on wide gaps. Their differences between two substrates under one metal beat predicting none, though for electrons only narrowly without the gaps of over 5 eV, but those between two metals on one substrate didn't: they were 0.44 eV off against 0.38, though 70% of those measured at 0.2 eV or more had the right sign. The works were compared with those of 62 pairs, mostly from liquid drops on ceramics or glass and then raised by 28% (the median by which the solid metals' calculated surface energies exceed their liquids' measured surface tensions), and were 0.76 J/m² too high on average, most of all on nitrides, SiC and diamond, and their differences were worse than predicting none (1.04 against 0.54 J/m²). The dipole is unchecked. Where two metals' barriers were calculated to differ by 0.65 eV or more, the measured difference was typically a third of that, so a ranking of metals is the calculation's, and may not hold in real contacts. The 25 electron barriers that were calculated at 0.6 eV or less, with 1.5 eV or more for holes, were 0.5 eV too low on average. About a fifth of the library was added after this comparison: most of its magnets, ordered alloys and semimetals, every crystal of over 24 atoms, and those with Pr, Nd or a noble gas. Eleven electron barriers with those metals, seven of them Cr's, were then 0.77 eV off, or 0.43 without Cr on BN, which was 2.2 eV too low. Three more were stopped unfinished.", "properties": {"electron barrier": {"bar": "missed, with an error in a change of substrate of 0.63 eV, against a bar of 0.40 and 1.31 for predicting no change", "least_change_taken_as_resolved": "0.65 eV"}, "hole barrier": {"bar": "missed, with an error in a change of substrate of 0.80 eV, against a bar of 0.40 and 1.71 for predicting no change", "least_change_taken_as_resolved": "0.8 eV"}}, "failed": {"a barrier's change between two metals on one substrate": "an error of 0.44 eV, against a bar of 0.40 and 0.38 for predicting no change", "work of separation": "an error in a change of 1.04 J/m², against a bar of 0.45 and 0.54 for predicting no change"}}, "known_limit": "Against measurements of liquid metals on crystals with a gap, this method's works of separation did worse than predicting no change. They are those of ideal, clean faces, and can be many times the measured ones, above all on diamond, SiC and nitrides.", "warnings": ["Nothing tests how far the two crystals would react in time, or whether this interface could be grown. Other faces, endings or oxygen contents can give very different values."], "caution": "Some of these results are doubtful; see the notes after them.", "substrate": {"formula": "Ag2BaSnSe4", "space_group": "I222", "lattice_lengths_A": [7.139, 7.479, 8.349], "face": "(001)", "cells_in_the_ending": 1, "outer_planes_before_relaxing": "AgSe₂, BaSn at 1.5 Å, AgSe₂ at 3.0 Å", "on_the_relaxed_bare_face": "each element's outermost atom lies at a depth of 0.0 Å for Se, 0.2 Å for Ag, 1.3 Å for Sn and 1.6 Å for Ba", "hse06_gap_eV": 0.87, "r2scan_rvv10_gap_without_spin_orbit_coupling_eV": 0.39, "spin_orbit_coupling_included": true, "bare_ionisation_energy_eV": 4.88, "bare_electron_affinity_eV": 4.01}, "film": {"formula": "RhSi", "space_group": "P2_13", "lattice_lengths_A": [4.678, 4.678, 4.678], "face": "(100)", "cells_in_the_ending": 1, "outer_planes_before_relaxing": "RhSi, RhSi at 0.9 Å, RhSi at 2.3 Å", "on_the_relaxed_bare_face": "each element's outermost atom lies at a depth of 0.0 Å for Rh and 0.0 Å for Si", "note": "The lattice lengths are the unstrained crystal's, and the bare levels the strained film's.", "bare_work_function_eV": 4.53}, "fit": "5 cells of RhSi(100) on 2 of Ag₂BaSnSe₄(001), with [02-1] along [110], in 106.8 Å² and 196 atoms; the film is strained by +1.1% and −3.5% in the plane and +1.8% along its normal", "values": {"electron_barrier_eV": 0.78, "hole_barrier_eV": 0.09, "work_of_separation_J_per_m2": 0.95, "shortest_distance_across_A": 2.36, "interface_dipole_eV": -0.26}, "standard_errors": {"electron_barrier_eV": 0.2, "hole_barrier_eV": 0.2, "interface_dipole_eV": 0.2}, "definitions": {"electron_barrier_eV": "The substrate's conduction edge less the Fermi level.", "hole_barrier_eV": "The Fermi level less the substrate's valence edge.", "work_of_separation_J_per_m2": "The energy to part the interface into two relaxed slabs, with the film still strained.", "shortest_distance_across_A": "The shortest distance between an atom of the substrate and one of the film.", "interface_dipole_eV": "How far joining raises the film's levels against the substrate's, from where a common vacuum level puts them.", "standard_errors": "Rough allowances for tied endings, a field in a slab, charge in r²SCAN's bands or a semimetal's gap on the k-mesh. They aren't statistical, and leave out the method's own error."}, "search": ["the learned potential PET-MAD, with D3's dispersion, relaxed 32 placings, and has a work of separation of 1.10 J/m² for this one", "Ag₂BaSnSe₄ ends, before relaxing and in one cell of its face, in AgSe₂, BaSn at 1.5 Å, AgSe₂ at 3.0 Å", "RhSi ends, before relaxing and in one cell of its face, in RhSi, RhSi at 0.9 Å, RhSi at 2.3 Å", "RhSi is chiral, and the search may have laid it in either hand"], "other_endings": [], "bonding": "shortest distance across 2.36 Å (Si–Se, the film's atom first); contacts within 1.17 times their covalent radii and 0.7 Å of both atoms' shortest: Si–Se 1.9 per nm² at 2.36–2.37 Å, Si–Ag 2.8 per nm² at 2.50–2.75 Å, Rh–Se 3.7 per nm² at 2.52–2.68 Å, Rh–Sn 0.9 per nm² at 2.63 Å, Rh–Ag 3.7 per nm² at 2.81–3.09 Å, Si–Ba 0.9 per nm² at 3.60 Å, Rh–Ba 0.9 per nm² at 4.07 Å", "structure": {"cell_A": [[7.139, 7.479, 0.0], [-7.139, 7.479, 0.0], [0.0, 0.0, 50.4]], "symbols": "Ag Se Se Ba Sn Se Se Ag Ag Se Se Ba Sn Se Se Ag Ag Se Se Ba Sn Se Se Ag Ag Se Se Ba Sn Se Se Ag Ag Se Se Ba Sn Se Se Ag Ag Se Se Ba Sn Se Se Ag Ag Se Se Ba Sn Se Se Ag Ag Se Se Ba Sn Se Se Ag Ag Se Se Ba Sn Se Se Ag Ag Se Se Ba Sn Se Se Ag Ag Se Se Ba Sn Se Se Ag Ag Se Se Ba Sn Se Se Ag Rh Si Si Rh Rh Si Si Rh Rh Si Si Rh Rh Si Si Rh Rh Si Si Rh Rh Si Si Rh Rh Si Si Rh Rh Si Si Rh Rh Si Si Rh Rh Si Si Rh Rh Si Si Rh Rh Si Si Rh Rh Si Si Rh Rh Si Si Rh Rh Si Si Rh Rh Si Si Rh Rh Si Si Rh Rh Si Si Rh Rh Si Si Rh Rh Si Si Rh Rh Si Si Rh Rh Si Si Rh Rh Si Si Rh Rh Si Si Rh Rh Si Si Rh", "substrate_atoms": 96, "positions_from_the_learned_potential_A": [[-0.01, 0.02, 7.46], [-2.0, 8.98, 7.31], [1.98, 6.0, 7.31], [-0.0, 3.74, 8.92], [-3.58, 7.49, 8.63], [4.99, 6.0, 10.18], [-5.0, 8.97, 10.19], [0.0, 0.0, 10.38], [3.57, 3.75, 11.42], [1.46, 5.24, 11.52], [-1.46, 9.72, 11.52], [-3.57, 7.48, 12.95], [0.0, 3.74, 12.95], [1.46, 2.26, 14.4], [-1.46, 12.7, 14.4], [3.57, 3.74, 14.44], [0.0, 0.0, 15.63], [-2.1, 8.96, 15.67], [2.1, 6.0, 15.67], [0.0, 3.74, 17.12], [-3.57, 7.48, 17.12], [5.03, 6.0, 18.58], [-5.03, 8.96, 18.58], [0.0, 0.0, 18.62], [3.57, 3.74, 19.81], [1.46, 5.22, 19.85], [-1.46, 9.74, 19.85], [-3.57, 7.48, 21.3], [0.0, 3.74, 21.3], [1.46, 2.26, 22.75], [-1.46, 12.7, 22.75], [3.57, 3.74, 22.79], [7.14, 7.48, 23.98], [-2.1, 8.96, 24.02], [2.1, 6.0, 24.02], [0.0, 3.74, 25.47], [-3.57, 7.48, 25.47], [5.02, 6.0, 26.95], [-5.11, 8.96, 26.9], [0.11, 7.3, 27.05], [3.46, 3.81, 28.15], [1.49, 5.29, 28.81], [-1.7, 9.61, 27.79], [-3.81, 8.06, 29.85], [-0.35, 4.01, 30.34], [0.29, 0.52, 30.8], [-1.65, 11.66, 30.86], [2.8, 4.46, 31.14], [-0.01, 7.49, 7.46], [5.14, 8.98, 7.31], [-5.15, 6.0, 7.31], [-0.0, 11.22, 8.92], [3.56, 7.49, 8.63], [-2.15, 6.0, 10.18], [2.14, 8.97, 10.19], [0.0, 7.48, 10.38], [-3.57, 3.75, 11.42], [1.46, 12.72, 11.52], [-1.46, 2.24, 11.52], [3.57, 7.48, 12.95], [0.0, 11.22, 12.95], [1.46, 9.74, 14.4], [-1.46, 5.22, 14.4], [3.57, 11.22, 14.44], [0.0, 7.48, 15.63], [5.03, 8.96, 15.67], [-5.03, 6.0, 15.67], [0.0, 11.22, 17.12], [3.57, 7.48, 17.12], [-2.1, 6.0, 18.58], [2.1, 8.96, 18.58], [0.0, 7.48, 18.62], [3.57, 11.22, 19.81], [1.46, 12.7, 19.85], [-1.46, 2.26, 19.85], [3.57, 7.48, 21.3], [0.0, 11.22, 21.3], [1.46, 9.74, 22.75], [-1.46, 5.22, 22.75], [3.57, 11.22, 22.79], [0.0, 7.48, 23.98], [5.03, 8.96, 24.02], [-5.03, 6.0, 24.02], [0.0, 11.22, 25.47], [3.57, 7.48, 25.47], [-2.09, 5.96, 26.89], [2.11, 8.95, 26.91], [7.07, 7.53, 27.07], [-3.57, 3.79, 27.94], [1.28, 12.55, 28.21], [-1.33, 2.51, 28.38], [4.31, 7.45, 29.88], [0.08, 10.58, 29.3], [1.25, 8.57, 30.46], [-2.81, 5.22, 30.49], [2.8, 10.65, 30.73], [-1.54, 2.4, 43.06], [4.14, 7.91, 43.09], [3.47, 10.6, 42.35], [6.28, 7.15, 42.24], [-1.89, 4.05, 40.76], [5.36, 9.03, 40.84], [0.28, 3.31, 39.93], [3.23, 9.73, 39.91], [-1.49, 2.38, 38.45], [4.1, 7.87, 38.46], [3.47, 10.58, 37.58], [6.23, 7.17, 37.57], [-1.93, 4.05, 36.14], [5.36, 9.02, 36.11], [0.28, 3.31, 35.24], [3.22, 9.69, 35.22], [-1.45, 2.41, 33.84], [4.12, 7.86, 33.64], [3.58, 10.7, 33.09], [6.3, 7.18, 32.98], [-4.39, 8.38, 43.06], [-5.85, 6.41, 43.09], [0.61, 1.62, 42.35], [-3.71, 5.65, 42.24], [2.4, 2.55, 40.76], [-4.63, 7.53, 40.84], [-2.58, 9.29, 39.93], [0.37, 0.76, 39.91], [-4.34, 8.37, 38.45], [-5.9, 6.37, 38.46], [0.62, 1.61, 37.57], [-3.76, 5.69, 37.57], [2.4, 2.56, 36.13], [-4.63, 7.54, 36.12], [-2.58, 9.32, 35.17], [0.39, 0.76, 35.26], [-4.39, 8.38, 33.79], [-5.8, 6.37, 33.68], [0.65, 1.7, 32.8], [-3.57, 5.71, 32.85], [4.18, 5.39, 43.06], [2.72, 3.42, 43.09], [2.04, 6.11, 42.35], [-2.28, 10.14, 42.24], [3.83, 7.04, 40.76], [3.93, 4.54, 40.84], [5.99, 6.3, 39.93], [1.8, 5.25, 39.91], [4.22, 5.37, 38.45], [2.67, 3.38, 38.46], [2.04, 6.09, 37.57], [-2.32, 10.17, 37.56], [3.78, 7.02, 36.13], [3.94, 4.54, 36.09], [5.97, 6.33, 35.21], [1.79, 5.2, 35.18], [4.19, 5.4, 33.78], [2.66, 3.33, 33.65], [2.05, 6.22, 32.94], [-2.31, 10.12, 32.85], [1.32, 11.37, 43.06], [-0.14, 9.41, 43.09], [-0.81, 12.09, 42.35], [2.0, 8.65, 42.24], [0.97, 13.02, 40.76], [1.08, 10.52, 40.84], [-4.01, 4.81, 39.93], [-1.06, 11.23, 39.91], [1.37, 11.36, 38.45], [-0.19, 9.36, 38.46], [-0.81, 12.08, 37.57], [1.95, 8.67, 37.56], [0.95, 13.02, 36.13], [1.07, 10.53, 36.1], [-4.01, 4.86, 35.2], [-1.05, 11.22, 35.2], [1.37, 11.4, 33.79], [-0.17, 9.38, 33.65], [-0.72, 12.28, 32.96], [2.01, 8.7, 32.82], [-0.11, 6.89, 43.06], [-1.57, 4.92, 43.09], [-2.24, 7.61, 42.35], [0.57, 4.16, 42.24], [-0.46, 8.54, 40.76], [-0.35, 6.04, 40.84], [1.71, 7.8, 39.93], [-2.48, 6.74, 39.91], [-0.06, 6.87, 38.45], [-1.61, 4.87, 38.46], [-2.23, 7.61, 37.58], [0.52, 4.19, 37.56], [-0.48, 8.54, 36.12], [-0.35, 6.04, 36.11], [1.7, 7.82, 35.19], [-2.49, 6.75, 35.24], [-0.07, 6.9, 33.81], [-1.53, 4.88, 33.72], [-2.19, 7.73, 32.99], [0.56, 4.17, 32.8]], "relaxed_positions_A": [[-0.01, 0.02, 7.46], [-2.0, 8.98, 7.31], [1.98, 6.0, 7.31], [-0.0, 3.74, 8.92], [-3.58, 7.49, 8.63], [4.99, 6.0, 10.18], [-5.0, 8.97, 10.19], [0.0, 0.0, 10.38], [3.57, 3.75, 11.42], [1.46, 5.24, 11.52], [-1.46, 9.72, 11.52], [-3.57, 7.48, 12.95], [0.0, 3.74, 12.95], [1.46, 2.26, 14.4], [-1.46, 12.7, 14.4], [3.57, 3.74, 14.44], [0.0, 0.0, 15.63], [-2.1, 8.96, 15.67], [2.1, 6.0, 15.67], [0.0, 3.74, 17.12], [-3.57, 7.48, 17.12], [5.03, 6.0, 18.58], [-5.03, 8.96, 18.58], [0.0, 0.0, 18.62], [3.57, 3.74, 19.81], [1.46, 5.22, 19.85], [-1.46, 9.74, 19.85], [-3.57, 7.48, 21.3], [0.0, 3.74, 21.3], [1.46, 2.26, 22.75], [-1.46, 12.7, 22.75], [3.57, 3.74, 22.79], [7.14, 7.48, 23.98], [-2.1, 8.96, 24.02], [2.1, 6.0, 24.02], [0.0, 3.74, 25.47], [-3.57, 7.48, 25.47], [5.02, 5.98, 26.93], [-5.12, 8.95, 26.88], [0.11, 7.3, 27.01], [3.46, 3.8, 28.16], [1.55, 5.31, 28.86], [-1.7, 9.63, 27.8], [-3.81, 7.97, 29.78], [-0.31, 4.01, 30.34], [0.29, 0.47, 30.82], [-1.57, 11.73, 30.84], [2.88, 4.37, 31.18], [-0.01, 7.49, 7.46], [5.14, 8.98, 7.31], [-5.15, 6.0, 7.31], [-0.0, 11.22, 8.92], [3.56, 7.49, 8.63], [-2.15, 6.0, 10.18], [2.14, 8.97, 10.19], [0.0, 7.48, 10.38], [-3.57, 3.75, 11.42], [1.46, 12.72, 11.52], [-1.46, 2.24, 11.52], [3.57, 7.48, 12.95], [0.0, 11.22, 12.95], [1.46, 9.74, 14.4], [-1.46, 5.22, 14.4], [3.57, 11.22, 14.44], [0.0, 7.48, 15.63], [5.03, 8.96, 15.67], [-5.03, 6.0, 15.67], [0.0, 11.22, 17.12], [3.57, 7.48, 17.12], [-2.1, 6.0, 18.58], [2.1, 8.96, 18.58], [0.0, 7.48, 18.62], [3.57, 11.22, 19.81], [1.46, 12.7, 19.85], [-1.46, 2.26, 19.85], [3.57, 7.48, 21.3], [0.0, 11.22, 21.3], [1.46, 9.74, 22.75], [-1.46, 5.22, 22.75], [3.57, 11.22, 22.79], [0.0, 7.48, 23.98], [5.03, 8.96, 24.02], [-5.03, 6.0, 24.02], [0.0, 11.22, 25.47], [3.57, 7.48, 25.47], [-2.11, 5.98, 26.91], [2.14, 8.92, 26.95], [7.09, 7.49, 27.05], [-3.53, 3.77, 27.93], [1.33, 12.57, 28.17], [-1.27, 2.52, 28.38], [4.27, 7.5, 29.79], [0.13, 10.6, 29.27], [1.17, 8.53, 30.47], [-2.79, 5.14, 30.52], [2.73, 10.63, 30.75], [-1.57, 2.4, 43.11], [4.11, 7.91, 43.14], [3.44, 10.6, 42.4], [6.25, 7.15, 42.28], [-1.92, 4.05, 40.81], [5.33, 9.03, 40.88], [0.25, 3.31, 39.98], [3.2, 9.73, 39.95], [-1.52, 2.38, 38.5], [4.07, 7.87, 38.5], [3.44, 10.59, 37.62], [6.2, 7.17, 37.61], [-1.95, 4.07, 36.15], [5.34, 9.03, 36.14], [0.25, 3.32, 35.26], [3.18, 9.71, 35.23], [-1.46, 2.43, 33.85], [4.11, 7.87, 33.73], [3.56, 10.73, 33.1], [6.26, 7.23, 33.0], [-4.42, 8.38, 43.11], [-5.88, 6.42, 43.14], [0.58, 1.62, 42.4], [-3.75, 5.65, 42.28], [2.36, 2.55, 40.81], [-4.67, 7.53, 40.88], [-2.61, 9.3, 39.98], [0.34, 0.76, 39.95], [-4.38, 8.37, 38.5], [-5.93, 6.37, 38.5], [0.59, 1.61, 37.61], [-3.78, 5.68, 37.61], [2.37, 2.55, 36.13], [-4.66, 7.55, 36.14], [-2.6, 9.33, 35.19], [0.36, 0.78, 35.26], [-4.41, 8.39, 33.78], [-5.82, 6.37, 33.71], [0.63, 1.72, 32.81], [-3.57, 5.73, 32.87], [4.14, 5.39, 43.11], [2.68, 3.42, 43.14], [2.01, 6.11, 42.4], [-2.32, 10.14, 42.28], [3.79, 7.04, 40.81], [3.9, 4.54, 40.88], [5.96, 6.3, 39.98], [1.77, 5.25, 39.95], [4.19, 5.37, 38.5], [2.64, 3.38, 38.5], [2.02, 6.1, 37.62], [-2.35, 10.17, 37.59], [3.76, 7.03, 36.15], [3.91, 4.55, 36.11], [5.95, 6.35, 35.25], [1.75, 5.21, 35.21], [4.17, 5.4, 33.79], [2.68, 3.34, 33.72], [2.04, 6.23, 32.97], [-2.31, 10.13, 32.85], [1.29, 11.37, 43.11], [-0.17, 9.41, 43.14], [-0.85, 12.09, 42.4], [1.97, 8.65, 42.28], [0.94, 13.02, 40.81], [1.04, 10.52, 40.88], [-4.04, 4.81, 39.98], [-1.09, 11.23, 39.95], [1.33, 11.36, 38.5], [-0.22, 9.36, 38.5], [-0.84, 12.09, 37.61], [1.92, 8.67, 37.6], [0.92, 13.04, 36.15], [1.04, 10.54, 36.13], [-4.04, 4.87, 35.24], [-1.08, 11.25, 35.21], [1.36, 11.41, 33.8], [-0.17, 9.38, 33.72], [-0.74, 12.32, 32.97], [2.02, 8.7, 32.83], [-0.14, 6.89, 43.11], [-1.6, 4.92, 43.14], [-2.27, 7.61, 42.4], [0.54, 4.16, 42.28], [-0.49, 8.54, 40.81], [-0.38, 6.04, 40.88], [1.67, 7.8, 39.98], [-2.52, 6.74, 39.95], [-0.09, 6.87, 38.5], [-1.65, 4.87, 38.5], [-2.26, 7.61, 37.62], [0.5, 4.17, 37.6], [-0.51, 8.55, 36.14], [-0.38, 6.04, 36.14], [1.68, 7.82, 35.23], [-2.52, 6.78, 35.25], [-0.07, 6.91, 33.83], [-1.53, 4.89, 33.73], [-2.21, 7.74, 32.99], [0.59, 4.19, 32.81]], "largest_force_eV_per_A": 0.019}, "notes_on_the_results": {"warnings": ["The Fermi level has reached r²SCAN's own valence band, whose carriers hold it back, so the barriers are less sure. The edges are read just behind the relaxed atoms.", "The joined cell has rearranged, moving an atom of Se in Ag₂BaSnSe₄ by 2.2 Å, and another search could end elsewhere.", "The crystals have begun to react or mix, and the values include that. These atoms have lost at least half of their shortest bonds to their own crystal, and are bonded to the other: 1 Se of Ag₂BaSnSe₄ (from Ag to Si)."]}, "run_times": ["structure search with the learned potential PET-MAD and D3 (196 atoms): 399 s on 16 vCPUs (AMD EPYC).", "r²SCAN+rVV10 potentials and edges of a bulk crystal in our DFT code (8 atoms): 8 s on 16 vCPUs (AMD EPYC).", "HSE06 band edges of a bulk crystal in our DFT code (8 atoms): 16 s on 16 vCPUs (AMD EPYC).", "r²SCAN+rVV10 relaxation of a slab in our DFT code, 3 runs (96 to 196 atoms): 107 to 1,008 s each on 16 vCPUs (Intel Xeon).", "r²SCAN+rVV10 single point of a slab in our DFT code (196 atoms): 518 s on 60 vCPUs (Intel Xeon).", "r²SCAN+rVV10 single point of a slab in our DFT code, 2 runs (96 to 100 atoms): 95 to 276 s each on 16 vCPUs (Intel Xeon)."]}